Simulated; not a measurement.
{"material": "R-3c RhF₃(10-14) on I4/mmm Ba₂HfS₄(001)", "family": "junctions of semiconductors and insulators", "design": {"substrate": "Ba2HfS4", "film": "RhF3", "fit": 1}, "method": "One abrupt interface between two stoichiometric slabs in vacuum, at 0 K, with the film strained to the substrate. Indices are on the axes of each space group's standard setting. Each crystal was relaxed beforehand in r²SCAN+rVV10 in VASP. The learned potential PET-MAD ranked its faces and endings, and with D3 chose the arrangement, and but for magnetic metals and some other magnets set the film's thinning and inner displacements and each slab's far face, which DFT holds as they are. r²SCAN+rVV10 in our DFT code (PAW, 480 eV, dipole correction) relaxed up to 6 Å on each side of the interface, and the same atoms of each slab alone, for up to three pairs of endings. The values are those of the pair with the highest work of separation less the cost of its two cuts, which is the potential's less what the bare slabs gain in DFT. Band edges are those of the unstrained bulk crystals in HSE06, plus any spin–orbit shift from r²SCAN in VASP, lined up by the atoms' potentials in each slab's middle, and followed to the interface along any field there.", "check_against_measurements": {"summary": "The valence offsets were compared with published measurements on 103 pairs, whatever face was measured, and the conduction offsets on 40, many of them derived from measured gaps. They were 0.91 and 0.93 eV off (root mean square). Half of the valence offsets were within 0.38 eV, but 19 missed by over 1 eV, and the worst by 3.9 eV. Sorted afterwards, those with a face that is said to be made neutral by a partly filled plane, or with a warning of a field, did no better than predicting no change, and those with a gap of over 6 eV were about 1.2 eV off. The work and the dipole are unchecked. About a fifth of the library was added after this comparison: most of its magnets, ordered alloys and semimetals, every crystal of over 24 atoms, and those with Pr, Nd or a noble gas.", "properties": {"valence offset": {"bar": "missed, with a mean error in a change of 0.92 eV, against a bar of 0.35 and 1.76 for predicting no change", "least_change_taken_as_resolved": "0.95 eV"}, "conduction offset": {"bar": "missed, with a mean error in a change of 0.70 eV, against a bar of 0.35 and 1.42 for predicting no change", "least_change_taken_as_resolved": "0.95 eV"}}}, "known_limit": "Our DFT code often warns that a k-mesh, which is shifted off Γ, lacks the crystal's symmetry. For 107 bulk crystals with that warning, the HSE06 gaps were within 0.1 eV of VASP's. Its effect on the slabs is untested.", "warnings": ["Nothing tests how far the two crystals would react in time, or whether this interface could be grown. Other faces, endings or oxygen contents can give very different values."], "substrate": {"formula": "Ba2HfS4", "space_group": "I4/mmm", "lattice_lengths_A": [4.922, 4.922, 15.737], "face": "(001)", "cells_in_the_ending": 1, "outer_planes_before_relaxing": "S, Ba at 0.3 Å, HfS₂ at 2.6 Å", "on_the_relaxed_bare_face": "each element's outermost atom lies at a depth of 0.0 Å for S, 0.4 Å for Ba and 2.5 Å for Hf", "hse06_gap_eV": 1.62, "r2scan_rvv10_gap_without_spin_orbit_coupling_eV": 1.15, "spin_orbit_coupling_included": true, "bare_ionisation_energy_eV": 4.9, "bare_electron_affinity_eV": 3.28}, "film": {"formula": "RhF3", "space_group": "R-3c", "lattice_lengths_A": [4.837, 4.837, 13.542], "face": "(10-14)", "cells_in_the_ending": 1, "outer_planes_before_relaxing": "F₂, Rh₂F₂ at 0.9 Å, F₂ at 1.7 Å, F₂ at 2.6 Å", "on_the_relaxed_bare_face": "each element's outermost atom lies at a depth of 0.0 Å for F and 1.0 Å for Rh", "note": "The lattice lengths are the unstrained crystal's, and the bare levels the strained film's.", "hse06_gap_eV": 3.2, "r2scan_rvv10_gap_without_spin_orbit_coupling_eV": 1.43, "spin_orbit_coupling_included": true, "bare_ionisation_energy_eV": 8.79, "bare_electron_affinity_eV": 5.59}, "fit": "2 cells of RhF₃(10-14) on 3 of Ba₂HfS₄(001), with [1-210] along [010], in 72.7 Å² and 207 atoms; the film is strained by +2.8% and +1.8% in the plane and −1.2% along its normal", "values": {"valence_offset_eV": -0.48, "conduction_offset_eV": 1.1, "work_of_separation_J_per_m2": 1.85, "shortest_distance_across_A": 2.29, "interface_dipole_eV": 3.41, "alignment": "straddling (type I), with the lower conduction edge in Ba₂HfS₄ and the higher valence edge in Ba₂HfS₄"}, "standard_errors": {"valence_offset_eV": 0.1, "conduction_offset_eV": 0.1, "interface_dipole_eV": 0.23}, "definitions": {"valence_offset_eV": "The film's valence edge less the substrate's.", "conduction_offset_eV": "The film's conduction edge less the substrate's.", "work_of_separation_J_per_m2": "The energy to part the interface into two relaxed slabs, with the film still strained.", "shortest_distance_across_A": "The shortest distance between an atom of the substrate and one of the film.", "interface_dipole_eV": "How far joining raises the film's levels against the substrate's, from where a common vacuum level puts them.", "standard_errors": "Rough allowances for tied endings, a field in a slab, charge in r²SCAN's bands or a semimetal's gap on the k-mesh. They aren't statistical, and leave out the method's own error."}, "search": ["the learned potential PET-MAD, with D3's dispersion, relaxed 30 placings of 3 pairs of endings, and has a work of separation of 1.90 J/m² for this one", "Ba₂HfS₄ ends, before relaxing and in one cell of its face, in S, Ba at 0.3 Å, HfS₂ at 2.6 Å", "RhF₃ ends, before relaxing and in one cell of its face, in F₂, Rh₂F₂ at 0.9 Å, F₂ at 1.7 Å, F₂ at 2.6 Å"], "other_endings": ["in the same DFT with RhF₃ ending in F, F at 0.9 Å, Rh₂F₂ at 1.8 Å, F₂ at 2.6 Å (the cut goes through a plane of F₂, and leaves it partly filled, with F), which ranks 0.08 J/m² behind: valence offset −0.68 eV, conduction offset +0.90 eV, dipole +3.87 eV and work of separation 1.85 J/m², with a bare ionisation energy of 9.45 eV for RhF₃ and Rh–S nearest across (its joined cell's furthest atom, of Ba, moved 0.93 Å; less sure, for states deep in a bare slab's gap)", "in the same DFT with RhF₃ ending in F₂, Rh₂F₂ at 1.8 Å, F₂ at 2.6 Å, which ranks 1.15 J/m² behind: valence offset −1.64 eV, conduction offset −0.06 eV, dipole +3.56 eV and work of separation 0.82 J/m², with a bare ionisation energy of 10.10 eV for RhF₃ and F–Ba nearest across (its joined cell's furthest atom, of F, moved 0.33 Å; less sure, for next to no gap in the joined cell and states deep in a bare slab's gap)", "another pair of endings ties with the first, in this ranking or in the potential's alone, so its values could have come first"], "bonding": "shortest distance across 2.29 Å (Rh–S, the film's atom first); contacts within 1.17 times their covalent radii and 0.7 Å of both atoms' shortest: Rh–S 5.5 per nm² at 2.29–2.68 Å, F–Ba 12.4 per nm² at 2.35–3.06 Å", "structure": {"cell_A": [[4.922, 0.0, 0.0], [0.0, 14.766, 0.0], [0.0, 0.0, 60.48]], "symbols": "S Ba Hf S S Ba S S Ba Hf S S Ba S S Ba Hf S S Ba S S Ba Hf S S Ba S S Ba Hf S S Ba S S Ba Hf S S Ba S S Ba Hf S S Ba S S Ba Hf S S Ba S S Ba Hf S S Ba S F F Rh Rh F F F F F F Rh Rh F F F F F F Rh Rh F F F F F F Rh Rh F F F F F F Rh Rh F F F F F F Rh Rh F F F F F F Rh Rh F F F F F F Rh Rh F F F F F F Rh Rh F F F F F F Rh Rh F F F F F F Rh Rh F F F F F F Rh Rh F F F F F F Rh Rh F F F F F F Rh Rh F F F F F F Rh Rh F F F F F F Rh Rh F F F F F F Rh Rh F F F F F F Rh Rh F F F F", "substrate_atoms": 63, "positions_from_the_learned_potential_A": [[4.92, 4.92, 7.77], [2.46, 2.46, 8.19], [0.0, 4.92, 10.29], [2.46, 4.92, 10.33], [0.0, 2.46, 10.33], [2.46, 2.46, 12.57], [4.92, 4.92, 12.88], [2.46, 2.46, 15.64], [4.92, 4.92, 15.96], [2.46, 2.46, 18.2], [4.92, 2.46, 18.2], [2.46, 4.92, 18.2], [0.0, 0.0, 20.43], [2.46, 2.46, 20.75], [4.92, 4.92, 23.51], [2.46, 2.46, 23.83], [4.82, 0.0, 26.0], [2.35, 0.06, 25.96], [4.89, 2.48, 26.31], [2.32, 2.27, 28.63], [4.25, 14.38, 28.45], [4.92, 9.84, 7.77], [2.46, 7.38, 8.19], [0.0, 9.84, 10.29], [2.46, 9.84, 10.33], [0.0, 7.38, 10.33], [2.46, 7.38, 12.57], [4.92, 9.84, 12.88], [2.46, 7.38, 15.64], [4.92, 9.84, 15.96], [2.46, 7.38, 18.2], [4.92, 7.38, 18.2], [2.46, 9.84, 18.2], [0.0, 4.92, 20.43], [2.46, 7.38, 20.75], [4.92, 9.84, 23.51], [2.46, 7.38, 23.83], [0.02, 4.93, 26.02], [2.49, 4.88, 26.12], [0.1, 7.37, 26.04], [2.77, 7.52, 28.29], [0.27, 5.14, 28.85], [4.92, 14.76, 7.77], [2.46, 12.3, 8.19], [0.0, 14.76, 10.29], [2.46, 14.76, 10.33], [0.0, 12.3, 10.33], [2.46, 12.31, 12.57], [4.92, 14.77, 12.88], [2.46, 12.31, 15.64], [4.92, 14.77, 15.96], [2.46, 12.31, 18.2], [4.92, 12.31, 18.2], [2.46, 14.77, 18.2], [0.0, 9.84, 20.43], [2.46, 12.31, 20.75], [4.92, 14.77, 23.51], [2.46, 12.31, 23.83], [0.04, 9.89, 26.04], [2.53, 9.84, 25.99], [0.0, 12.31, 25.87], [1.92, 12.52, 28.44], [0.5, 9.77, 28.53], [1.32, 7.12, 52.71], [3.39, 10.82, 52.7], [4.8, 11.43, 51.64], [4.83, 7.73, 51.64], [0.66, 9.59, 51.75], [4.05, 13.28, 51.74], [3.16, 8.47, 50.77], [1.55, 12.16, 50.77], [4.02, 11.08, 49.88], [0.7, 7.39, 49.88], [2.35, 8.1, 49.02], [2.36, 11.8, 49.02], [3.12, 13.64, 49.03], [1.59, 9.95, 49.03], [0.72, 12.49, 48.17], [4.0, 8.8, 48.17], [1.56, 7.73, 47.24], [3.16, 11.43, 47.24], [4.82, 12.12, 46.41], [4.82, 8.43, 46.41], [0.67, 10.28, 46.41], [4.05, 13.97, 46.4], [3.16, 9.14, 45.58], [1.55, 12.83, 45.58], [4.02, 11.77, 44.64], [0.7, 8.08, 44.64], [2.36, 8.77, 43.81], [2.36, 12.46, 43.81], [3.13, 6.93, 43.81], [1.59, 10.62, 43.8], [0.7, 13.17, 42.98], [4.01, 9.48, 42.98], [1.56, 8.42, 42.04], [3.16, 12.11, 42.03], [4.82, 12.81, 41.21], [4.82, 9.12, 41.21], [0.67, 10.96, 41.21], [4.05, 7.27, 41.2], [3.16, 9.82, 40.38], [1.55, 13.51, 40.38], [4.02, 12.45, 39.43], [0.7, 8.76, 39.43], [2.36, 9.46, 38.61], [2.36, 13.15, 38.61], [3.13, 7.61, 38.61], [1.59, 11.3, 38.6], [0.7, 13.85, 37.78], [4.01, 10.16, 37.78], [1.56, 9.1, 36.83], [3.16, 12.79, 36.83], [4.82, 13.49, 36.01], [4.82, 9.8, 36.01], [0.67, 11.64, 36.01], [4.05, 7.95, 36.0], [3.16, 10.5, 35.18], [1.55, 6.81, 35.18], [4.0, 13.14, 34.23], [0.7, 9.47, 34.24], [2.34, 10.18, 33.38], [2.36, 13.86, 33.37], [3.12, 8.34, 33.36], [1.58, 12.02, 33.35], [0.69, 7.31, 32.75], [3.96, 10.87, 32.51], [1.51, 9.84, 31.6], [3.18, 13.61, 31.53], [4.87, 14.36, 30.66], [4.74, 10.38, 30.66], [0.5, 12.37, 30.61], [4.05, 8.49, 30.62], [3.11, 10.88, 29.76], [1.69, 7.48, 30.37], [1.32, 14.51, 52.71], [3.39, 3.44, 52.7], [4.8, 4.04, 51.64], [4.83, 0.35, 51.64], [0.66, 2.21, 51.75], [4.05, 5.9, 51.74], [3.16, 1.09, 50.77], [1.55, 4.78, 50.77], [4.02, 3.7, 49.88], [0.7, 0.0, 49.88], [2.35, 0.72, 49.02], [2.36, 4.41, 49.02], [3.12, 6.26, 49.03], [1.59, 2.57, 49.03], [0.72, 5.11, 48.17], [4.0, 1.42, 48.17], [1.56, 0.35, 47.24], [3.16, 4.04, 47.24], [4.82, 4.74, 46.41], [4.82, 1.05, 46.41], [0.67, 2.89, 46.41], [4.05, 6.58, 46.4], [3.16, 1.75, 45.58], [1.55, 5.44, 45.58], [4.02, 4.38, 44.64], [0.7, 0.69, 44.64], [2.36, 1.39, 43.81], [2.36, 5.08, 43.81], [3.13, 14.31, 43.81], [1.59, 3.24, 43.8], [0.7, 5.79, 42.98], [4.01, 2.09, 42.98], [1.56, 1.03, 42.04], [3.16, 4.73, 42.03], [4.82, 5.42, 41.21], [4.82, 1.73, 41.21], [0.67, 3.58, 41.21], [4.05, 14.65, 41.2], [3.16, 2.44, 40.38], [1.55, 6.13, 40.38], [4.02, 5.07, 39.43], [0.7, 1.38, 39.43], [2.36, 2.07, 38.61], [2.36, 5.77, 38.61], [3.13, 0.23, 38.61], [1.59, 3.92, 38.6], [0.7, 6.47, 37.78], [4.01, 2.78, 37.78], [1.56, 1.72, 36.83], [3.16, 5.41, 36.83], [4.82, 6.11, 36.01], [4.82, 2.42, 36.01], [0.67, 4.26, 36.01], [4.05, 0.57, 36.0], [3.16, 3.12, 35.18], [1.55, 14.19, 35.18], [4.03, 5.74, 34.24], [0.73, 2.03, 34.26], [2.37, 2.77, 33.41], [2.38, 6.49, 33.44], [3.12, 0.93, 33.31], [1.69, 4.62, 33.63], [0.7, 14.55, 32.57], [4.1, 3.28, 32.68], [1.55, 2.54, 31.56], [3.26, 6.03, 31.71], [0.04, 6.72, 30.94], [4.83, 3.48, 30.79], [0.8, 5.06, 31.47], [4.19, 1.58, 30.43], [3.08, 4.05, 30.16], [1.65, 0.13, 29.86]], "relaxed_positions_A": [[4.92, 4.92, 7.77], [2.46, 2.46, 8.19], [0.0, 4.92, 10.29], [2.46, 4.92, 10.33], [0.0, 2.46, 10.33], [2.46, 2.46, 12.57], [4.92, 4.92, 12.88], [2.46, 2.46, 15.64], [4.92, 4.92, 15.96], [2.46, 2.46, 18.2], [4.92, 2.46, 18.2], [2.46, 4.92, 18.2], [0.0, 0.0, 20.43], [2.46, 2.46, 20.75], [4.92, 4.92, 23.51], [2.46, 2.46, 23.83], [4.8, 0.0, 25.99], [2.35, 0.05, 25.97], [4.9, 2.48, 26.27], [2.33, 2.28, 28.62], [4.29, 14.43, 28.47], [4.92, 9.84, 7.77], [2.46, 7.38, 8.19], [0.0, 9.84, 10.29], [2.46, 9.84, 10.33], [0.0, 7.38, 10.33], [2.46, 7.38, 12.57], [4.92, 9.84, 12.88], [2.46, 7.38, 15.64], [4.92, 9.84, 15.96], [2.46, 7.38, 18.2], [4.92, 7.38, 18.2], [2.46, 9.84, 18.2], [0.0, 4.92, 20.43], [2.46, 7.38, 20.75], [4.92, 9.84, 23.51], [2.46, 7.38, 23.83], [0.03, 4.92, 26.02], [2.5, 4.91, 26.12], [0.11, 7.37, 26.07], [2.76, 7.57, 28.31], [0.25, 5.07, 28.86], [4.92, 14.76, 7.77], [2.46, 12.3, 8.19], [0.0, 14.76, 10.29], [2.46, 14.76, 10.33], [0.0, 12.3, 10.33], [2.46, 12.31, 12.57], [4.92, 14.77, 12.88], [2.46, 12.31, 15.64], [4.92, 14.77, 15.96], [2.46, 12.31, 18.2], [4.92, 12.31, 18.2], [2.46, 14.77, 18.2], [0.0, 9.84, 20.43], [2.46, 12.31, 20.75], [4.92, 14.77, 23.51], [2.46, 12.31, 23.83], [0.07, 9.89, 26.04], [2.54, 9.85, 25.98], [-0.01, 12.32, 25.91], [1.97, 12.54, 28.45], [0.46, 9.79, 28.53], [1.31, 7.13, 52.7], [3.38, 10.83, 52.7], [4.8, 11.43, 51.63], [4.82, 7.74, 51.63], [0.65, 9.6, 51.74], [4.05, 13.29, 51.73], [3.15, 8.48, 50.76], [1.55, 12.17, 50.76], [4.01, 11.09, 49.87], [0.69, 7.39, 49.87], [2.34, 8.11, 49.02], [2.36, 11.8, 49.02], [3.12, 13.65, 49.02], [1.59, 9.96, 49.02], [0.71, 12.5, 48.17], [3.99, 8.8, 48.16], [1.55, 7.74, 47.23], [3.15, 11.43, 47.23], [4.81, 12.13, 46.4], [4.81, 8.44, 46.4], [0.66, 10.28, 46.4], [4.04, 13.97, 46.4], [3.16, 9.14, 45.57], [1.55, 12.83, 45.57], [4.01, 11.77, 44.63], [0.69, 8.08, 44.63], [2.35, 8.78, 43.8], [2.35, 12.47, 43.8], [3.12, 6.93, 43.8], [1.58, 10.63, 43.8], [0.7, 13.18, 42.97], [4.01, 9.48, 42.97], [1.55, 8.42, 42.03], [3.15, 12.12, 42.03], [4.81, 12.81, 41.2], [4.81, 9.12, 41.2], [0.66, 10.97, 41.2], [4.04, 7.28, 41.19], [3.16, 9.83, 40.37], [1.55, 13.52, 40.37], [4.01, 12.46, 39.43], [0.69, 8.77, 39.43], [2.35, 9.46, 38.6], [2.35, 13.16, 38.6], [3.12, 7.62, 38.6], [1.58, 11.31, 38.59], [0.7, 13.86, 37.77], [4.01, 10.17, 37.77], [1.55, 9.11, 36.83], [3.15, 12.8, 36.83], [4.81, 13.5, 36.0], [4.81, 9.81, 36.0], [0.66, 11.65, 36.0], [4.04, 7.96, 35.99], [3.16, 10.51, 35.17], [1.55, 6.82, 35.17], [4.0, 13.14, 34.22], [0.7, 9.47, 34.23], [2.34, 10.18, 33.38], [2.35, 13.86, 33.37], [3.11, 8.33, 33.36], [1.58, 12.02, 33.35], [0.67, 7.31, 32.75], [3.98, 10.86, 32.52], [1.51, 9.82, 31.61], [3.18, 13.61, 31.54], [4.86, 14.37, 30.68], [4.73, 10.39, 30.68], [0.51, 12.39, 30.63], [4.04, 8.52, 30.67], [3.07, 10.9, 29.83], [1.69, 7.47, 30.39], [1.31, 14.51, 52.7], [3.38, 3.45, 52.7], [4.8, 4.05, 51.63], [4.82, 0.36, 51.63], [0.65, 2.21, 51.74], [4.05, 5.91, 51.73], [3.15, 1.09, 50.76], [1.55, 4.79, 50.76], [4.01, 3.7, 49.87], [0.69, 0.01, 49.87], [2.34, 0.73, 49.02], [2.36, 4.42, 49.02], [3.12, 6.27, 49.02], [1.59, 2.57, 49.02], [0.71, 5.12, 48.17], [3.99, 1.42, 48.16], [1.55, 0.36, 47.23], [3.15, 4.05, 47.23], [4.81, 4.75, 46.4], [4.81, 1.05, 46.4], [0.66, 2.9, 46.4], [4.04, 6.59, 46.4], [3.16, 1.76, 45.57], [1.55, 5.45, 45.57], [4.01, 4.39, 44.63], [0.69, 0.7, 44.63], [2.35, 1.4, 43.8], [2.35, 5.09, 43.8], [3.12, 14.32, 43.8], [1.58, 3.24, 43.8], [0.7, 5.79, 42.97], [4.01, 2.1, 42.97], [1.55, 1.04, 42.03], [3.15, 4.73, 42.03], [4.81, 5.43, 41.2], [4.81, 1.74, 41.2], [0.66, 3.58, 41.2], [4.04, 14.66, 41.19], [3.16, 2.44, 40.37], [1.55, 6.13, 40.37], [4.01, 5.07, 39.43], [0.69, 1.38, 39.43], [2.35, 2.08, 38.6], [2.35, 5.77, 38.6], [3.12, 0.23, 38.6], [1.58, 3.93, 38.59], [0.7, 6.48, 37.77], [4.01, 2.78, 37.77], [1.55, 1.72, 36.83], [3.15, 5.42, 36.83], [4.81, 6.11, 36.0], [4.81, 2.42, 36.0], [0.66, 4.27, 36.0], [4.04, 0.58, 35.99], [3.16, 3.13, 35.17], [1.55, 14.2, 35.17], [4.01, 5.74, 34.23], [0.73, 2.03, 34.26], [2.37, 2.76, 33.41], [2.37, 6.48, 33.44], [3.12, 0.93, 33.32], [1.68, 4.62, 33.63], [0.69, 14.56, 32.58], [4.11, 3.28, 32.69], [1.54, 2.51, 31.57], [3.25, 6.01, 31.73], [0.03, 6.72, 30.96], [4.82, 3.47, 30.82], [0.79, 5.05, 31.49], [4.14, 1.56, 30.53], [3.06, 4.05, 30.23], [1.66, 0.16, 29.92]], "largest_force_eV_per_A": 0.018}, "run_times": ["structure search with the learned potential PET-MAD and D3 (207 atoms): 592 s on 16 vCPUs (AMD EPYC).", "r²SCAN+rVV10 potentials and edges of a bulk crystal in our DFT code, 2 runs (7 to 8 atoms): 4 to 10 s each on 16 vCPUs (AMD EPYC).", "HSE06 band edges of a bulk crystal in our DFT code, 2 runs (7 to 8 atoms): 6 to 9 s each on 16 vCPUs (AMD EPYC).", "r²SCAN+rVV10 relaxation of a slab in our DFT code, 7 runs (63 to 207 atoms): 146 to 2,206 s each on 16 vCPUs (Intel Xeon).", "r²SCAN+rVV10 single point of a slab in our DFT code, 7 runs (63 to 207 atoms): 52 to 858 s each on 16 vCPUs (Intel Xeon)."]}